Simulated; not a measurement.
{"series": "Adsorption of compounds of Ga on bare α-Al₂O₃(0001)", "what_changes": "the ligands", "about": "These values are gathered from the members' own records, and the series may have further members that aren't given here. A pair of members is compared in the methods that have both. The methods disagree on it if two put it in opposite orders, each by more than any stated margin, and it's otherwise too close to tell if one is within that margin. Signs are counted likewise. A percentage is null where the mean size is within the margin. Agreement between methods doesn't show that they're right.", "quantities": [{"quantity": "adsorption energy, in eV", "methods_and_checks": ["Plane-wave PAW DFT, with one adsorbate in a periodic slab's cell. A learned potential proposed the poses, r²SCAN+rVV10 relaxed the best, and the other functionals took its lowest structure, which they relaxed again on metals and left as it was elsewhere, so another form may be lower in them. Each value is for the lowest structure found in which the adsorbate stays whole, counted from the clean slab and the free adsorbate, and is negative for binding. A member that reacted in every start, or in effect in its lowest structure, is missing. Reactions weren't searched for and no barrier was calculated, so a member with no remark on a lower product may be only metastable too. Members can also differ in their cell, as each one's coverage shows, and unlike surfaces in their slab's thickness and in how fully they're ended."], "members": [{"member": "GaCl3", "note": "0.7 per nm²; Cl bonded to the surface's Al at 2.27 Å; counted from the monomer, though its vapour can be largely dimers; its class is unchecked against measurements", "r²SCAN+rVV10": -4.69, "rev-vdW-DF2": -4.22, "RPBE-D3": -3.97, "HSE06-D3": -4.74, "ωB97M-V": -4.57}, {"member": "GaMe3", "note": "0.7 per nm²; Ga bonded to the surface's O at 2.00 Å; the search also met a lower product of a reaction, at -3.02 eV in r²SCAN+rVV10; its class is unchecked against measurements", "r²SCAN+rVV10": -1.8, "rev-vdW-DF2": -1.49, "RPBE-D3": -1.41, "HSE06-D3": -1.85, "ωB97M-V": -1.76}, {"member": "GaEt3", "note": "0.7 per nm²; C bonded to the surface's Al at 2.07 Å; the search also met a lower product of a reaction, at -2.82 eV in r²SCAN+rVV10; its class is unchecked against measurements", "r²SCAN+rVV10": -2.23, "rev-vdW-DF2": -1.85, "RPBE-D3": -1.8, "HSE06-D3": -2.37, "ωB97M-V": -2.24}], "agreement": {"margin": 0.05, "all methods": {"on_each_member's_sign": {"agree": 3, "disagree": 0}, "on_each_pair's_order": {"agree": 3, "disagree": 0}}, "rev-vdW-DF2 against r²SCAN+rVV10": {"on_each_member's_sign": {"agree": 3, "disagree": 0}, "on_each_pair's_order": {"agree": 3, "disagree": 0}, "mean_difference": 0.387, "mean_absolute_difference_as_percent_of_the_mean_size": 13.3, "mean_absolute_difference_in_changes_between_members_as_percent_of_their_mean_size": 5.5}, "RPBE-D3 against r²SCAN+rVV10": {"on_each_member's_sign": {"agree": 3, "disagree": 0}, "on_each_pair's_order": {"agree": 3, "disagree": 0}, "mean_difference": 0.513, "mean_absolute_difference_as_percent_of_the_mean_size": 17.7, "mean_absolute_difference_in_changes_between_members_as_percent_of_their_mean_size": 11.4}, "HSE06-D3 against r²SCAN+rVV10": {"on_each_member's_sign": {"agree": 3, "disagree": 0}, "on_each_pair's_order": {"agree": 3, "disagree": 0}, "mean_difference": -0.08, "mean_absolute_difference_as_percent_of_the_mean_size": 2.8, "mean_absolute_difference_in_changes_between_members_as_percent_of_their_mean_size": 3.1}, "ωB97M-V against r²SCAN+rVV10": {"on_each_member's_sign": {"agree": 3, "disagree": 0}, "on_each_pair's_order": {"agree": 3, "disagree": 0}, "mean_difference": 0.05, "mean_absolute_difference_as_percent_of_the_mean_size": 1.9, "mean_absolute_difference_in_changes_between_members_as_percent_of_their_mean_size": 4.5}}}]}